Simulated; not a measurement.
{"formula": "Sc2Ni3Pt3", "space_group": "Pmmm", "property": "orbital make-up of the electronic states", "method": {"name": "r²SCAN, with Löwdin's projections of the states", "program": "our DFT code", "known_error": "In our tests on 61 crystals, our DFT code and VASP agreed within 0.05 eV on a centre and 1 point on a share nine times in ten, but another choice of orbitals often changes a share by 10 to 60% of itself, and typically moves a centre by 0.1 eV, or by 0.3 for an early metal's d and 0.7 for a metal's p."}, "notes": ["Our DFT code projects the states on free atoms' orbitals, made orthogonal by Löwdin's method, and our own script averages over energy, so counts and shares are approximate.", "A shell's centre is the mean energy of the middle 80% of its filled states, over all its element's atoms, and its marks are the means around their 10% and 90% points. Its count includes its share of the bonds, so a formally empty shell has one too.", "Energies are from the Fermi level, and states are counted down to −12 eV, or −17 for Sc 3d. A shell may have gaps between its marks, so its centre is a mean and needn't be a level. Weight in a distant band can pull a mark far out, and the centre too.", "Densities of states are of both spins, and are converged to about 5%, except beside narrow peaks and in dips. Those at the Fermi level are averaged over about 0.1 eV, so beside a steep edge they take in its tail.", "The rest of the states lies in shells that aren't named, such as most elements' outer s, or in no orbital, as between the atoms. Most metals' empty p shells aren't projected on, so their neighbours' counts and shares take in part of that weight.", "The d shell of Sc is wide enough to take in part of the neighbours' states, so its weight in the filled states and at the Fermi level can be too high.", "These states are calculated without spin–orbit coupling, which would split Pt 5d.", "The remaining notes are on the crystal's structure and ground state.", "r²SCAN can give a metal moments that are too large, or that the real one lacks, and can choose the wrong order."], "caution": "The crystal's structure or ground state is in some doubt; see the notes after the results.", "structure": {"cell": {"a": 3.802, "b": 3.875, "c": 7.709}, "sites": [["Sc", "2q", 0, 0, 0.2445], ["Ni", "1b", 0.5, 0, 0], ["Ni", "1e", 0, 0.5, 0], ["Ni", "1g", 0, 0.5, 0.5], ["Pt", "1d", 0.5, 0, 0.5], ["Pt", "2t", 0.5, 0.5, 0.2389]], "relaxed_in": "r²SCAN", "starting_structure": "a guess, made by putting other elements into another crystal's structure, and relaxing or resizing it with learned potentials"}, "values": {"filled_shells": {"Sc 3d": {"electrons_per_atom": 2.0, "centre_eV": -2.89, "lower_mark_eV": -5.4, "upper_mark_eV": -0.6}, "Ni 3d": {"electrons_per_atom": 8.8, "centre_eV": -1.69, "lower_mark_eV": -3.6, "upper_mark_eV": -0.7}, "Pt 5d": {"electrons_per_atom": 9.0, "centre_eV": -3.63, "lower_mark_eV": -5.3, "upper_mark_eV": -1.4}}, "states_at_the_fermi_level_per_eV_per_atom": 0.53, "mean_states_per_eV_per_atom_in_ranges_from_the_fermi_level": {"−1.5 to 0 eV": 1.44, "−0.3 to 0 eV": 0.57, "0 to 0.3 eV": 0.47, "0 to 1.5 eV": 0.28}, "shares_at_the_fermi_level_percent": {"Ni 3d": 58, "Pt 5d": 19, "Sc 3d": 8, "the rest": 14}, "states_at_the_fermi_level_per_eV_per_atom_of_its_element": {"Sc 3d": 0.17, "Ni 3d": 0.82, "Pt 5d": 0.27}}, "ground_state": {"method": "r²SCAN", "program": "our DFT code", "energy_above_hull_meV_per_atom": 2, "magnetic_order": "ferromagnetic"}, "notes_on_the_results": {"notes": ["Within 1.5 eV of the Fermi level the density of states, per eV and atom and averaged over about 0.1 eV, is highest (2.65) at the lower end of that range. Within 1.5 eV of the Fermi level it is lowest (0.11) at +0.70 eV.", "The remaining notes are on the crystal's structure and ground state.", "Learned potentials relaxed some other structures of this formula and put them higher, and DFT didn't calculate them, so one may still be lower."]}, "run_times": {"this_property": ["Our DFT code, r²SCAN single point with density of states (8 atoms, 405 k-points, 2,601-point k-mesh for the density of states, spin-polarised): 48 s on 16 vCPUs (AMD EPYC)."]}}